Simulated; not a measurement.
{"series": "Clusters of 6 atoms on bare monoclinic HfO₂(-111)", "what_changes": "the metal", "about": "These values are gathered from the members' own records, and the series may have further members that aren't given here. A pair of members is compared in the methods that have both. The methods disagree on it if two put it in opposite orders, each by more than any stated margin, and it's otherwise too close to tell if one is within that margin. Signs are counted likewise. A percentage is null where the mean size is within the margin. Agreement between methods doesn't show that they're right.", "quantities": [{"quantity": "heaped less flat, for the whole cluster (positive if flat is lower), in eV", "methods_and_checks": ["Slab DFT in our DFT code, on the lowest flat and heaped clusters that a search with learned potentials and DFT found. Each semilocal method relaxed those, and any hybrid's or VASP's values are single points. A positive binding is a gain. One that breaks or much stretches a bond of the slab counts as reacted, and is used only where no other was found, or where most clusters react. A cluster is heaped if an atom sits on top of others, or stands over 1.2 Å above one and clearly further from the slab, so an upright one counts. Any other is called flat, and can be tilted, puckered or even three-dimensional. Either may be a saddle. This method missed our own marks against measurements. In r²SCAN+rVV10, dimers' binding on metals had a median error of 47% (0.09 eV; always guessing the measured median gives 34%), too strong in 6 of 14, with the right sign in 10 of 11 changes over 0.1 eV. Lone atoms' binding, nearly all on metals, had a median error of 26% (0.53 eV; always guessing the measured median gives 15%), too strong in 21 of 26, with the right sign in 48 of 62 changes over 0.1 eV. Whether the flat cluster of six is the lower gave the observed wetting in 50 of 59 pairs, and wrongly said 'wets' in 9 and 'does not wet' in 0, while guessing that metals alone are wetted gets 50. No nitride, silica or passivated face was among these. The search can miss a form's lowest cluster, and the slab, its mesh or a sheet's cell can be too small. A search of twice the effort from another seed, on 25 random pairs whose surface mostly stays intact, ended over 0.1 eV lower for 8 of 129 structures and as much higher for 1 (by at most 1.2 eV, or 11% of that one's binding against free atoms). It found 6 forms that the first hadn't, and missed 3. With a denser mesh (and a metal one layer thicker) or a wider sheet, the binding per atom of 12 clusters of four against free atoms moved by at most 0.09 eV (2%). Heaped less flat moved by at most 0.11 eV (10% of its mean size), but for one case whose new search missed the lowest heap, by 2.0 eV."], "members": [{"member": "Ag", "note": "Its flat form's atoms differ in height by 0.9 Å, so that form isn't a level layer.", "r²SCAN+rVV10": -0.05, "PBEsol": -0.04, "rev-vdW-DF2": -0.08, "HSE06+D3(BJ)": 0.0}, {"member": "Al", "note": "Its flat form's atoms differ in height by 1.1 Å, so that form isn't a level layer. Its own record lists doubts.", "r²SCAN+rVV10": -0.34, "PBEsol": -0.43, "rev-vdW-DF2": -0.44, "HSE06+D3(BJ)": -0.31}, {"member": "Au", "note": "Its flat form's atoms differ in height by 0.9 Å, so that form isn't a level layer. Its own record lists doubts.", "r²SCAN+rVV10": -0.25, "PBEsol": -0.23, "rev-vdW-DF2": -0.26, "HSE06+D3(BJ)": -0.32}, {"member": "Bi", "note": "Its flat form's atoms differ in height by 0.9 Å, so that form isn't a level layer. In PBEsol its lone adatom is another, from a wider search.", "r²SCAN+rVV10": -1.26, "PBEsol": -1.27, "rev-vdW-DF2": -1.28, "HSE06+D3(BJ)": -1.13}, {"member": "Co", "note": "Its flat form's atoms differ in height by 1.1 Å, so that form isn't a level layer. Its own record lists doubts.", "r²SCAN+rVV10": -0.01, "HSE06+D3(BJ)": 0.07}, {"member": "Cu", "r²SCAN+rVV10": 0.48, "PBEsol": 0.45, "rev-vdW-DF2": 0.35, "HSE06+D3(BJ)": 0.36}, {"member": "Fe", "note": "Its flat form's atoms differ in height by 1.2 Å, so that form isn't a level layer. Its own record lists doubts.", "r²SCAN+rVV10": -0.42, "PBEsol": -0.85, "rev-vdW-DF2": -0.63, "HSE06+D3(BJ)": -0.19}, {"member": "In", "note": "Its flat form's atoms differ in height by 0.9 Å, so that form isn't a level layer. Its own record lists doubts.", "r²SCAN+rVV10": 0.24, "PBEsol": 0.12, "rev-vdW-DF2": 0.21, "HSE06+D3(BJ)": 0.16}, {"member": "Ir", "note": "In rev-vdW-DF2 its lone adatom is another, from a wider search. Its own record lists doubts.", "r²SCAN+rVV10": 0.07, "PBEsol": 0.03, "rev-vdW-DF2": 0.28, "HSE06+D3(BJ)": -0.26}, {"member": "Mg", "note": "Its own record lists doubts.", "r²SCAN+rVV10": 0.02, "PBEsol": 0.02, "HSE06+D3(BJ)": 0.08}, {"member": "Mn", "note": "Its flat form's atoms differ in height by 1.1 Å, so that form isn't a level layer. Its own record lists doubts.", "r²SCAN+rVV10": 0.04, "HSE06+D3(BJ)": 0.56}, {"member": "Mo", "note": "Its own record lists doubts.", "r²SCAN+rVV10": -1.33, "PBEsol": -1.66, "rev-vdW-DF2": -1.4, "HSE06+D3(BJ)": -0.91}, {"member": "Nb", "note": "Its flat form's atoms differ in height by 1.2 Å, so that form isn't a level layer. Its own record lists doubts.", "r²SCAN+rVV10": -0.96, "PBEsol": -0.99, "rev-vdW-DF2": -0.98, "HSE06+D3(BJ)": -0.95}, {"member": "Ni", "note": "Its flat form's atoms differ in height by 1.0 Å, so that form isn't a level layer. Its own record lists doubts.", "r²SCAN+rVV10": -0.18, "PBEsol": -0.81, "rev-vdW-DF2": -0.76}, {"member": "Pd", "note": "Its own record lists doubts.", "r²SCAN+rVV10": -0.59, "PBEsol": -0.55, "rev-vdW-DF2": -0.57, "HSE06+D3(BJ)": -0.64}, {"member": "Pt", "note": "Its flat form's atoms differ in height by 0.9 Å, so that form isn't a level layer. A reacted structure lies 0.4 eV lower in r²SCAN+rVV10. Its own record lists doubts.", "r²SCAN+rVV10": -0.27, "PBEsol": -0.47, "rev-vdW-DF2": -0.36, "HSE06+D3(BJ)": -0.39}, {"member": "Re", "note": "Its flat form's atoms differ in height by 1.0 Å, so that form isn't a level layer. Its own record lists doubts.", "r²SCAN+rVV10": -1.77, "rev-vdW-DF2": -1.96, "HSE06+D3(BJ)": -1.47}, {"member": "Rh", "note": "Its own record lists doubts.", "r²SCAN+rVV10": -1.11, "PBEsol": -1.5, "rev-vdW-DF2": -1.39, "HSE06+D3(BJ)": -0.83}, {"member": "Ru", "note": "Its own record lists doubts.", "r²SCAN+rVV10": -1.67, "PBEsol": -1.76, "rev-vdW-DF2": -1.69, "HSE06+D3(BJ)": -0.94}, {"member": "Sb", "note": "Its flat form's atoms differ in height by 0.8 Å, so that form isn't a level layer. In PBEsol its lone adatom is another, from a wider search. Its own record lists doubts.", "r²SCAN+rVV10": -0.94, "PBEsol": -1.07, "rev-vdW-DF2": -1.04, "HSE06+D3(BJ)": -0.86}, {"member": "Ta", "note": "Its flat form's atoms differ in height by 0.9 Å, so that form isn't a level layer. Its own record lists doubts.", "r²SCAN+rVV10": -1.37, "PBEsol": -1.58, "rev-vdW-DF2": -1.22, "HSE06+D3(BJ)": -1.49}, {"member": "Ti", "note": "Its flat form's atoms differ in height by 1.0 Å, so that form isn't a level layer. A reacted structure lies 0.4 eV lower in r²SCAN+rVV10. In PBEsol its lone adatom is another, from a wider search. Its own record lists doubts.", "r²SCAN+rVV10": -0.94, "PBEsol": -1.34, "rev-vdW-DF2": -1.02, "HSE06+D3(BJ)": -0.65}, {"member": "W", "note": "Its own record lists doubts.", "r²SCAN+rVV10": -1.36, "PBEsol": -1.51, "rev-vdW-DF2": -1.38, "HSE06+D3(BJ)": -0.9}, {"member": "Zn", "r²SCAN+rVV10": 0.11, "PBEsol": -0.08, "rev-vdW-DF2": -0.07, "HSE06+D3(BJ)": 0.04}], "agreement": {"margin": 0.05, "all methods": {"on_each_member's_sign": {"agree": 18, "disagree": 2, "too_close_to_tell": 4}, "on_each_pair's_order": {"agree": 217, "disagree": 33, "too_close_to_tell": 24}}, "HSE06+D3(BJ) against r²SCAN+rVV10": {"on_each_member's_sign": {"agree": 17, "disagree": 1, "too_close_to_tell": 5}, "on_each_pair's_order": {"agree": 209, "disagree": 15, "too_close_to_tell": 29}, "mean_difference": 0.118, "mean_absolute_difference_as_percent_of_the_mean_size": 29.7, "mean_absolute_difference_in_changes_between_members_as_percent_of_their_mean_size": 36.3}, "PBEsol against r²SCAN+rVV10": {"on_each_member's_sign": {"agree": 17, "disagree": 1, "too_close_to_tell": 3}, "on_each_pair's_order": {"agree": 189, "disagree": 8, "too_close_to_tell": 13}, "mean_difference": -0.162, "mean_absolute_difference_as_percent_of_the_mean_size": 25.4, "mean_absolute_difference_in_changes_between_members_as_percent_of_their_mean_size": 27.0}, "rev-vdW-DF2 against r²SCAN+rVV10": {"on_each_member's_sign": {"agree": 19, "disagree": 1, "too_close_to_tell": 1}, "on_each_pair's_order": {"agree": 189, "disagree": 10, "too_close_to_tell": 11}, "mean_difference": -0.0848, "mean_absolute_difference_as_percent_of_the_mean_size": 16.2, "mean_absolute_difference_in_changes_between_members_as_percent_of_their_mean_size": 20.9}}}, {"quantity": "binding per atom, against lone adatoms, in eV", "methods_and_checks": ["Slab DFT in our DFT code, on the lowest flat and heaped clusters that a search with learned potentials and DFT found. Each semilocal method relaxed those, and any hybrid's or VASP's values are single points. A positive binding is a gain. One that breaks or much stretches a bond of the slab counts as reacted, and is used only where no other was found, or where most clusters react. A cluster is heaped if an atom sits on top of others, or stands over 1.2 Å above one and clearly further from the slab, so an upright one counts. Any other is called flat, and can be tilted, puckered or even three-dimensional. Either may be a saddle. This method missed our own marks against measurements. In r²SCAN+rVV10, dimers' binding on metals had a median error of 47% (0.09 eV; always guessing the measured median gives 34%), too strong in 6 of 14, with the right sign in 10 of 11 changes over 0.1 eV. Lone atoms' binding, nearly all on metals, had a median error of 26% (0.53 eV; always guessing the measured median gives 15%), too strong in 21 of 26, with the right sign in 48 of 62 changes over 0.1 eV. Whether the flat cluster of six is the lower gave the observed wetting in 50 of 59 pairs, and wrongly said 'wets' in 9 and 'does not wet' in 0, while guessing that metals alone are wetted gets 50. No nitride, silica or passivated face was among these. The search can miss a form's lowest cluster, and the slab, its mesh or a sheet's cell can be too small. A search of twice the effort from another seed, on 25 random pairs whose surface mostly stays intact, ended over 0.1 eV lower for 8 of 129 structures and as much higher for 1 (by at most 1.2 eV, or 11% of that one's binding against free atoms). It found 6 forms that the first hadn't, and missed 3. With a denser mesh (and a metal one layer thicker) or a wider sheet, the binding per atom of 12 clusters of four against free atoms moved by at most 0.09 eV (2%). Heaped less flat moved by at most 0.11 eV (10% of its mean size), but for one case whose new search missed the lowest heap, by 2.0 eV."], "members": [{"member": "Ag", "note": "Its flat form's atoms differ in height by 0.9 Å, so that form isn't a level layer.", "r²SCAN+rVV10": 1.12, "PBEsol": 1.25, "rev-vdW-DF2": 1.13, "HSE06+D3(BJ)": 1.1}, {"member": "Al", "note": "Its flat form's atoms differ in height by 1.1 Å, so that form isn't a level layer. Its own record lists doubts.", "r²SCAN+rVV10": 0.6, "PBEsol": 0.67, "rev-vdW-DF2": 0.59, "HSE06+D3(BJ)": 0.66}, {"member": "Au", "note": "Its flat form's atoms differ in height by 0.9 Å, so that form isn't a level layer. Its own record lists doubts.", "r²SCAN+rVV10": 1.27, "PBEsol": 1.42, "rev-vdW-DF2": 1.28, "HSE06+D3(BJ)": 1.32}, {"member": "Bi", "note": "Its flat form's atoms differ in height by 0.9 Å, so that form isn't a level layer. In PBEsol its lone adatom is another, from a wider search.", "r²SCAN+rVV10": 1.28, "PBEsol": 1.43, "rev-vdW-DF2": 1.39, "HSE06+D3(BJ)": 1.31}, {"member": "Co", "note": "Its flat form's atoms differ in height by 1.1 Å, so that form isn't a level layer. Its own record lists doubts.", "r²SCAN+rVV10": 1.21, "PBEsol": 1.86, "rev-vdW-DF2": 1.67, "HSE06+D3(BJ)": 0.96}, {"member": "Cu", "r²SCAN+rVV10": 1.25, "PBEsol": 1.4, "rev-vdW-DF2": 1.24, "HSE06+D3(BJ)": 1.16}, {"member": "Fe", "note": "Its flat form's atoms differ in height by 1.2 Å, so that form isn't a level layer. Its own record lists doubts.", "r²SCAN+rVV10": 1.19, "PBEsol": 1.74, "rev-vdW-DF2": 1.57, "HSE06+D3(BJ)": 0.7}, {"member": "In", "note": "Its flat form's atoms differ in height by 0.9 Å, so that form isn't a level layer. Its own record lists doubts.", "r²SCAN+rVV10": 0.59, "PBEsol": 0.67, "rev-vdW-DF2": 0.6, "HSE06+D3(BJ)": 0.69}, {"member": "Ir", "note": "In rev-vdW-DF2 its lone adatom is another, from a wider search. Its own record lists doubts.", "r²SCAN+rVV10": 2.13, "PBEsol": 2.33, "rev-vdW-DF2": 2.22, "HSE06+D3(BJ)": 1.96}, {"member": "Mg", "note": "Its own record lists doubts.", "r²SCAN+rVV10": 0.31, "PBEsol": 0.29, "rev-vdW-DF2": 0.17, "HSE06+D3(BJ)": 0.29}, {"member": "Mn", "note": "Its flat form's atoms differ in height by 1.1 Å, so that form isn't a level layer. Its own record lists doubts.", "r²SCAN+rVV10": 0.74, "PBEsol": 1.23, "rev-vdW-DF2": 1.06, "HSE06+D3(BJ)": 0.53}, {"member": "Mo", "note": "Its own record lists doubts.", "r²SCAN+rVV10": 2.52, "PBEsol": 3.43, "rev-vdW-DF2": 3.16, "HSE06+D3(BJ)": 2.26}, {"member": "Nb", "note": "Its flat form's atoms differ in height by 1.2 Å, so that form isn't a level layer. Its own record lists doubts.", "r²SCAN+rVV10": 2.17, "PBEsol": 2.71, "rev-vdW-DF2": 2.6, "HSE06+D3(BJ)": 2.21}, {"member": "Ni", "note": "Its flat form's atoms differ in height by 1.0 Å, so that form isn't a level layer. Its own record lists doubts.", "r²SCAN+rVV10": 1.21, "PBEsol": 1.53, "rev-vdW-DF2": 1.47}, {"member": "Pd", "note": "Its own record lists doubts.", "r²SCAN+rVV10": 0.73, "PBEsol": 0.78, "rev-vdW-DF2": 0.71, "HSE06+D3(BJ)": 0.56}, {"member": "Pt", "note": "Its flat form's atoms differ in height by 0.9 Å, so that form isn't a level layer. A reacted structure lies 0.4 eV lower in r²SCAN+rVV10. Its own record lists doubts.", "r²SCAN+rVV10": 1.38, "PBEsol": 1.35, "rev-vdW-DF2": 1.29, "HSE06+D3(BJ)": 1.28}, {"member": "Re", "note": "Its flat form's atoms differ in height by 1.0 Å, so that form isn't a level layer. Its own record lists doubts.", "r²SCAN+rVV10": 3.13, "PBEsol": 3.3, "rev-vdW-DF2": 3.24, "HSE06+D3(BJ)": 2.92}, {"member": "Rh", "note": "Its own record lists doubts.", "r²SCAN+rVV10": 1.22, "PBEsol": 1.45, "rev-vdW-DF2": 1.35, "HSE06+D3(BJ)": 1.0}, {"member": "Ru", "note": "Its own record lists doubts.", "r²SCAN+rVV10": 1.84, "PBEsol": 1.97, "rev-vdW-DF2": 1.93, "HSE06+D3(BJ)": 1.41}, {"member": "Sb", "note": "Its flat form's atoms differ in height by 0.8 Å, so that form isn't a level layer. In PBEsol its lone adatom is another, from a wider search. Its own record lists doubts.", "r²SCAN+rVV10": 1.34, "PBEsol": 1.45, "rev-vdW-DF2": 1.42, "HSE06+D3(BJ)": 1.35}, {"member": "Ta", "note": "Its flat form's atoms differ in height by 0.9 Å, so that form isn't a level layer. Its own record lists doubts.", "r²SCAN+rVV10": 2.49, "PBEsol": 2.74, "rev-vdW-DF2": 2.57, "HSE06+D3(BJ)": 2.56}, {"member": "Ti", "note": "Its flat form's atoms differ in height by 1.0 Å, so that form isn't a level layer. A reacted structure lies 0.4 eV lower in r²SCAN+rVV10. In PBEsol its lone adatom is another, from a wider search. Its own record lists doubts.", "r²SCAN+rVV10": 1.03, "PBEsol": 1.53, "rev-vdW-DF2": 1.41, "HSE06+D3(BJ)": 0.94}, {"member": "W", "note": "Its own record lists doubts.", "r²SCAN+rVV10": 3.17, "PBEsol": 3.52, "rev-vdW-DF2": 3.4, "HSE06+D3(BJ)": 3.08}, {"member": "Zn", "r²SCAN+rVV10": 0.34, "PBEsol": 0.38, "rev-vdW-DF2": 0.19, "HSE06+D3(BJ)": 0.29}], "agreement": {"margin": 0.04, "all methods": {"on_each_member's_sign": {"agree": 24, "disagree": 0}, "on_each_pair's_order": {"agree": 213, "disagree": 38, "too_close_to_tell": 25}}, "PBEsol against r²SCAN+rVV10": {"on_each_member's_sign": {"agree": 24, "disagree": 0}, "on_each_pair's_order": {"agree": 224, "disagree": 25, "too_close_to_tell": 27}, "mean_difference": 0.257, "mean_absolute_difference_as_percent_of_the_mean_size": 18.3, "mean_absolute_difference_in_changes_between_members_as_percent_of_their_mean_size": 29.0}, "rev-vdW-DF2 against r²SCAN+rVV10": {"on_each_member's_sign": {"agree": 24, "disagree": 0}, "on_each_pair's_order": {"agree": 230, "disagree": 21, "too_close_to_tell": 25}, "mean_difference": 0.142, "mean_absolute_difference_as_percent_of_the_mean_size": 12.4, "mean_absolute_difference_in_changes_between_members_as_percent_of_their_mean_size": 25.8}, "HSE06+D3(BJ) against r²SCAN+rVV10": {"on_each_member's_sign": {"agree": 23, "disagree": 0}, "on_each_pair's_order": {"agree": 223, "disagree": 8, "too_close_to_tell": 22}, "mean_difference": -0.109, "mean_absolute_difference_as_percent_of_the_mean_size": 9.8, "mean_absolute_difference_in_changes_between_members_as_percent_of_their_mean_size": 19.2}}}, {"quantity": "energy per atom over the bulk metal, in eV", "methods_and_checks": ["Slab DFT in our DFT code, on the lowest flat and heaped clusters that a search with learned potentials and DFT found. Each semilocal method relaxed those, and any hybrid's or VASP's values are single points. A positive binding is a gain. One that breaks or much stretches a bond of the slab counts as reacted, and is used only where no other was found, or where most clusters react. A cluster is heaped if an atom sits on top of others, or stands over 1.2 Å above one and clearly further from the slab, so an upright one counts. Any other is called flat, and can be tilted, puckered or even three-dimensional. Either may be a saddle. This method missed our own marks against measurements. In r²SCAN+rVV10, dimers' binding on metals had a median error of 47% (0.09 eV; always guessing the measured median gives 34%), too strong in 6 of 14, with the right sign in 10 of 11 changes over 0.1 eV. Lone atoms' binding, nearly all on metals, had a median error of 26% (0.53 eV; always guessing the measured median gives 15%), too strong in 21 of 26, with the right sign in 48 of 62 changes over 0.1 eV. Whether the flat cluster of six is the lower gave the observed wetting in 50 of 59 pairs, and wrongly said 'wets' in 9 and 'does not wet' in 0, while guessing that metals alone are wetted gets 50. No nitride, silica or passivated face was among these. The search can miss a form's lowest cluster, and the slab, its mesh or a sheet's cell can be too small. A search of twice the effort from another seed, on 25 random pairs whose surface mostly stays intact, ended over 0.1 eV lower for 8 of 129 structures and as much higher for 1 (by at most 1.2 eV, or 11% of that one's binding against free atoms). It found 6 forms that the first hadn't, and missed 3. With a denser mesh (and a metal one layer thicker) or a wider sheet, the binding per atom of 12 clusters of four against free atoms moved by at most 0.09 eV (2%). Heaped less flat moved by at most 0.11 eV (10% of its mean size), but for one case whose new search missed the lowest heap, by 2.0 eV."], "members": [{"member": "Ag", "note": "Its flat form's atoms differ in height by 0.9 Å, so that form isn't a level layer.", "r²SCAN+rVV10": 1.07, "PBEsol": 1.08, "rev-vdW-DF2": 0.95}, {"member": "Al", "note": "Its flat form's atoms differ in height by 1.1 Å, so that form isn't a level layer. Its own record lists doubts.", "r²SCAN+rVV10": 0.71, "PBEsol": 0.76, "rev-vdW-DF2": 0.61}, {"member": "Au", "note": "Its flat form's atoms differ in height by 0.9 Å, so that form isn't a level layer. Its own record lists doubts.", "r²SCAN+rVV10": 1.06, "PBEsol": 1.07, "rev-vdW-DF2": 0.95}, {"member": "Co", "note": "Its flat form's atoms differ in height by 1.1 Å, so that form isn't a level layer. Its own record lists doubts.", "r²SCAN+rVV10": 1.6, "PBEsol": 1.85, "rev-vdW-DF2": 1.73}, {"member": "Cu", "r²SCAN+rVV10": 1.21, "PBEsol": 1.21, "rev-vdW-DF2": 1.09}, {"member": "Fe", "note": "Its flat form's atoms differ in height by 1.2 Å, so that form isn't a level layer. Its own record lists doubts.", "r²SCAN+rVV10": 1.64, "PBEsol": 1.81, "rev-vdW-DF2": 1.7}, {"member": "Ir", "note": "In rev-vdW-DF2 its lone adatom is another, from a wider search. Its own record lists doubts.", "r²SCAN+rVV10": 2.45, "PBEsol": 2.53, "rev-vdW-DF2": 2.36}, {"member": "Mg", "note": "Its own record lists doubts.", "r²SCAN+rVV10": 0.52, "PBEsol": 0.58, "rev-vdW-DF2": 0.44}, {"member": "Mo", "note": "Its own record lists doubts.", "r²SCAN+rVV10": 2.29, "PBEsol": 2.26, "rev-vdW-DF2": 2.17}, {"member": "Nb", "note": "Its flat form's atoms differ in height by 1.2 Å, so that form isn't a level layer. Its own record lists doubts.", "r²SCAN+rVV10": 1.84, "PBEsol": 1.88, "rev-vdW-DF2": 1.81}, {"member": "Ni", "note": "Its flat form's atoms differ in height by 1.0 Å, so that form isn't a level layer. Its own record lists doubts.", "r²SCAN+rVV10": 1.47, "PBEsol": 1.53, "rev-vdW-DF2": 1.42}, {"member": "Pd", "note": "Its own record lists doubts.", "r²SCAN+rVV10": 1.33, "PBEsol": 1.36, "rev-vdW-DF2": 1.26}, {"member": "Pt", "note": "Its flat form's atoms differ in height by 0.9 Å, so that form isn't a level layer. A reacted structure lies 0.4 eV lower in r²SCAN+rVV10. Its own record lists doubts.", "r²SCAN+rVV10": 1.63, "PBEsol": 1.67, "rev-vdW-DF2": 1.56}, {"member": "Re", "note": "Its flat form's atoms differ in height by 1.0 Å, so that form isn't a level layer. Its own record lists doubts.", "r²SCAN+rVV10": 2.77, "PBEsol": 2.77, "rev-vdW-DF2": 2.65}, {"member": "Rh", "note": "Its own record lists doubts.", "r²SCAN+rVV10": 1.88, "PBEsol": 1.98, "rev-vdW-DF2": 1.88}, {"member": "Ru", "note": "Its own record lists doubts.", "r²SCAN+rVV10": 2.33, "PBEsol": 2.4, "rev-vdW-DF2": 2.28}, {"member": "Ta", "note": "Its flat form's atoms differ in height by 0.9 Å, so that form isn't a level layer. Its own record lists doubts.", "r²SCAN+rVV10": 2.24, "PBEsol": 2.21, "rev-vdW-DF2": 2.16}, {"member": "Ti", "note": "Its flat form's atoms differ in height by 1.0 Å, so that form isn't a level layer. A reacted structure lies 0.4 eV lower in r²SCAN+rVV10. In PBEsol its lone adatom is another, from a wider search. Its own record lists doubts.", "r²SCAN+rVV10": 1.06, "PBEsol": 1.11, "rev-vdW-DF2": 1.08}, {"member": "W", "note": "Its own record lists doubts.", "r²SCAN+rVV10": 2.91, "PBEsol": 2.81, "rev-vdW-DF2": 2.7}, {"member": "Zn", "r²SCAN+rVV10": 0.81, "PBEsol": 0.83, "rev-vdW-DF2": 0.65}], "agreement": {"margin": 0.04, "all methods": {"on_each_member's_sign": {"agree": 20, "disagree": 0}, "on_each_pair's_order": {"agree": 177, "disagree": 0, "too_close_to_tell": 13}}, "PBEsol against r²SCAN+rVV10": {"on_each_member's_sign": {"agree": 20, "disagree": 0}, "on_each_pair's_order": {"agree": 180, "disagree": 0, "too_close_to_tell": 10}, "mean_difference": 0.044, "mean_absolute_difference_as_percent_of_the_mean_size": 3.7, "mean_absolute_difference_in_changes_between_members_as_percent_of_their_mean_size": 9.7}, "rev-vdW-DF2 against r²SCAN+rVV10": {"on_each_member's_sign": {"agree": 20, "disagree": 0}, "on_each_pair's_order": {"agree": 179, "disagree": 0, "too_close_to_tell": 11}, "mean_difference": -0.0685, "mean_absolute_difference_as_percent_of_the_mean_size": 5.5, "mean_absolute_difference_in_changes_between_members_as_percent_of_their_mean_size": 10.5}}}]}